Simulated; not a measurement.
{"subject": "Segregation of Ge to the Σ5 (210)[001] symmetric tilt boundary of Ir (fcc)", "series": ["Guests at the Σ5 (210)[001] symmetric tilt boundary of Ir (fcc), in which the guest changes", "Ge at the grain boundaries of Ir (fcc), in which the boundary changes", "Ge at the Σ5 (210)[001] symmetric tilt boundary of fcc metals, in which the host changes"], "method": "Plane-wave PAW r²SCAN, at a cutoff of 570 eV, with no spin–orbit coupling, zero-point energy or entropy. The periodic cell has 150 sites and one guest for every 0.83 nm² of the boundary, 8.6 Å from its images. Its size is fixed, and its second boundary, whose atoms are held, is 13.3 Å away. The learned potential PET-MAD proposed forms at the boundary from 24 starts. r²SCAN relaxed 7 of those forms, mostly the likeliest to be lowest. The perfect crystal, in a cell of 108 sites, was searched likewise. The starts had the guest both on sites and in holes, and an atom that it replaces goes to the perfect crystal. The boundary has more symmetry than the whole cell, so some of the forms that were relaxed may be near copies. Only the lowest of any that match is listed. A guest beside a vacancy wasn't tried, and a large one may lie lower there. Relaxations ran to 0.015 eV/Å, looser than the program's default, on 5 k-points with a Gaussian smearing of 0.25 eV. Each energy is a single point on 25 k-points, at a smearing of 0.15 eV, with a search for lower electronic states, extrapolated to no smearing. In those the program solves a few k-points and interpolates to the rest, which isn't its default, and the search's trials take a coarser mesh. The other cells' meshes are about as dense. The other methods are such single points on r²SCAN's lowest structures, scaled to their own volume of Ir: PBEsol (330 eV, lengths × 0.9959) and RPBE (330 eV, lengths × 1.011). Neighbours are an element's atoms up to 1.25 times as far as its nearest. A segregation energy is a form's energy less that of the guest's lowest form in the perfect crystal, so a negative one means that the boundary binds it. Whether the guest would dissolve or precipitate isn't tested.", "known_errors": "In our tests on 14 cases in metals, twice the area moved the lowest segregation energy by 0.04 eV on average (6% of the mean size, and at most 0.20 eV), and the change in the work of separation by 0.05 eV on average (5% of the mean size, and at most 0.39 eV). Harder searches on other potentials found a form over 0.05 eV lower, in the bulk or at the boundary, in none of 40 random cases, and on the faces in 1 of 40.", "lab_check": "This sort missed its lab check, of segregation energies in metals. Differences between guests' enthalpies in one metal were off by 0.43 eV, or 139% of their measured size. The median of three of our higher-energy boundaries stood for a polycrystal. Ours is the lowest site's energy at 0 K, while a measurement is made hot, and averages over many sites.", "clean_boundary": {"method": "r²SCAN", "crystal": "fcc", "sigma": 5, "disorientation_deg": 36.87, "energy_J_m2": 1.634, "excess_volume_A": 0.4, "work_of_separation_J_m2": 5.07, "roomiest_hole_radius_A": 2.25, "roomiest_hole_radius_in_the_bulk_A": 1.92, "repeat_in_coincidence_cells": 1, "found_by": "A search of 5,099 trials on interatomic potentials, ranked by the learned PET-MAD, varied the grains' slide, the boundary's number of atoms and its repeat, at the crystal's composition. r²SCAN relaxed the lowest candidates, and this is the lowest of those that ended soundly, or the simplest that ties with it."}, "in_the_perfect_crystal": [{"form": "in place of Ir", "r²SCAN": {"site_without_the_guest": {"neighbours": "12 Ir at a mean 2.72 Å", "Voronoi_volume_A3": 14.2}, "guest_to_neighbours_A": {"Ir": [2.72, 2.72, 2.72, 2.72, 2.72, 2.72, 2.72, 2.72, 2.72, 2.72, 2.72, 2.72]}, "guest_Voronoi_volume_A3": 14.3, "largest_move_of_the_host_A": 0.01, "guest_Bader_charge_e": 0.73}}], "at_the_boundary": [{"form": "in place of Ir, 1.2 Å from the plane", "r²SCAN": {"site_without_the_guest": {"neighbours": "10 Ir at a mean 2.69 Å", "Voronoi_volume_A3": 15.0}, "guest_to_neighbours_A": {"Ir": [2.37, 2.55, 2.57, 2.57, 2.66, 2.66, 2.74, 2.77]}, "guest_Voronoi_volume_A3": 15.0, "largest_move_of_the_host_A": 0.11, "guest_Bader_charge_e": 0.7, "segregation_energy_eV": -1.25}}, {"form": "in place of Ir, 0.8 Å from the plane", "r²SCAN": {"site_without_the_guest": {"neighbours": "11 Ir at a mean 2.74 Å", "Voronoi_volume_A3": 15.5}, "guest_off_that_site_A": 1.02, "guest_to_neighbours_A": {"Ir": [2.48, 2.48, 2.54, 2.55, 2.57, 2.72]}, "guest_Voronoi_volume_A3": 16.3, "largest_move_of_the_host_A": 0.18, "guest_Bader_charge_e": 0.7, "segregation_energy_eV": -0.51}}, {"form": "in place of Ir, on the plane (the roomiest site)", "r²SCAN": {"site_without_the_guest": {"neighbours": "12 Ir at a mean 2.85 Å", "Voronoi_volume_A3": 16.9}, "guest_to_neighbours_A": {"Ir": [2.66, 2.67, 2.76, 2.76, 2.77, 2.77, 3.0, 3.0, 3.01, 3.03, 3.03, 3.03]}, "guest_Voronoi_volume_A3": 17.2, "largest_move_of_the_host_A": 0.03, "guest_Bader_charge_e": 0.58, "segregation_energy_eV": -0.26}}, {"form": "interstitial, on the plane", "r²SCAN": {"nearest_site_of_the_clean_cell_A": 2.15, "guest_to_neighbours_A": {"Ir": [2.33, 2.33, 2.48, 2.48, 2.49, 2.49, 2.52, 2.8, 2.8]}, "guest_Voronoi_volume_A3": 12.5, "largest_move_of_the_host_A": 0.18, "guest_Bader_charge_e": 0.71, "segregation_energy_eV": -0.14}}, {"form": "in place of Ir, 3.6 Å from the plane (the tightest site)", "r²SCAN": {"site_without_the_guest": {"neighbours": "12 Ir at a mean 2.72 Å", "Voronoi_volume_A3": 14.2}, "guest_to_neighbours_A": {"Ir": [2.63, 2.65, 2.65, 2.67, 2.69, 2.69, 2.69, 2.77, 2.8, 2.8, 2.82, 2.82]}, "guest_Voronoi_volume_A3": 14.2, "largest_move_of_the_host_A": 0.07, "guest_Bader_charge_e": 0.7, "segregation_energy_eV": -0.09}}], "lowest_form": {"segregation_energy_eV": {"r²SCAN": -1.25, "PBEsol": -1.25, "RPBE": -1.15}, "agreement": "The methods agree on the sign. In r²SCAN, PBEsol and RPBE the boundary binds the guest. They span 0.10 eV, or 8% of the largest."}, "cohesion": {"method": "The cell is parted at the weakest cut that was found for the clean boundary (others may be as weak) by 13 Å of vacuum, with a dipole correction, and relaxed. The change in the work of separation is the guest's energy on the faces less that in its lowest form at the boundary (Rice and Wang's measure), so a positive one strengthens it and a negative one embrittles it. This is ideal brittle parting, with no plasticity, and it matters only as far as the guest gathers there. r²SCAN relaxed 3 of the potential's forms on the faces. Some places that would also draw an added Ir atom out of the perfect crystal aren't counted for an added guest.", "lab_check": "This sort passed its lab check, of the sign of a guest's effect on cohesion in metals. Most of those measurements are loose, and the size of the change is unchecked.", "doubts": ["Some of these results are doubtful; see the notes after them."], "with_the_guest_in_its_lowest_form_on_or_just_under_either_face": {"form": "in place of Ir, in the outermost plane of a face", "r²SCAN": {"site_without_the_guest": {"neighbours": "6 Ir at a mean 2.61 Å"}, "guest_to_neighbours_A": {"Ir": [2.58, 2.63, 2.63, 2.64, 2.69, 2.69]}, "largest_move_of_the_host_A": 0.06, "guest_Bader_charge_e": 0.38, "change_in_work_function_eV": -0.08, "segregation_energy_eV": -2.69}, "change_in_work_of_separation_eV_per_guest": {"r²SCAN": -1.44, "PBEsol": -1.49, "RPBE": -1.32}, "at_this_coverage": {"r²SCAN": {"J_m2": -0.28, "percent_of_the_clean_work": -5.5}}, "agreement": "The methods agree on the sign. In r²SCAN, PBEsol and RPBE it lowers the work of separation of the boundary. They span 0.17 eV, or 11% of the largest."}, "with_the_guest_left_where_that_cut_finds_it": "the same form", "notes_on_the_results": {"doubts": ["Relaxed again without the guest, the host of the lowest form on the faces ends in another form, 0.36 eV below the clean parted cell in r²SCAN. The guest's energies there count from that host. If it takes that form only once the guest has gone, they're too high by as much.", "So its faces are metastable, and the value of a guest that disturbs them is unsure by up to about 0.5 eV."]}}, "structure": {"about": "The lowest form at the boundary, relaxed in r²SCAN, in Å, from the guest outwards. The boundary is normal to z.", "cell": [[9.612, 4.299, 0.0], [0.0, 8.598, 0.0], [0.0, 0.0, 26.601]], "atoms": "Ge 0.00 0.00 0.00; Ir 0.00 -0.16 2.37; Ir 0.00 0.85 -2.41; Ir 1.91 -0.92 -1.46; Ir -1.91 -0.92 -1.46; Ir 1.96 1.69 -0.61; Ir -1.96 1.69 -0.61; Ir 0.00 -2.66 -0.62; Ir 0.00 2.45 1.28; Ir -1.96 -1.89 1.32; Ir 1.96 -1.89 1.32; Ir 0.00 -1.76 -3.19; Ir 0.00 3.38 -1.50; Ir 3.85 -0.08 0.07; Ir -3.85 -0.08 0.07; Ir 1.92 1.62 3.11; Ir -1.92 1.62 3.11; Ir 0.00 -2.68 3.12; Ir -1.92 -0.05 -4.08; Ir 1.92 -0.05 -4.08; Ir -1.93 2.53 -3.21; Ir 1.93 2.53 -3.21; Ir 1.91 -0.97 4.01; Ir -1.91 -0.97 4.01; Ir -3.85 -0.14 2.47; Ir 3.85 -0.14 2.47; Ir 3.84 0.82 -2.40; Ir -3.84 0.82 -2.40; Ir -1.92 -3.46 -2.41; Ir 1.94 4.22 0.06; Ir -3.85 -2.63 -0.60; Ir 3.86 2.44 1.29; Ir -3.86 2.44 1.29; Ir -1.94 -4.38 0.06; Ir 0.00 0.77 4.91; Ir 1.93 4.15 2.47; Ir 0.00 3.33 4.04; Ir 0.00 1.67 -4.99; Ir -3.85 -1.77 -3.23; Ir 3.85 -1.77 -3.23; Ir 3.86 3.40 -1.53; Ir -1.92 -4.45 2.47; Ir -3.85 -2.68 3.14; Ir 0.00 -0.92 -5.77; Ir 0.00 4.25 -4.09; Ir 1.92 -2.63 -4.99; Ir -1.92 -2.63 -4.99; Ir 1.92 5.14 -2.41; Ir 0.00 -1.82 5.74; Ir -3.85 0.78 4.93; Ir 3.85 0.78 4.93; Ir -1.92 -3.52 4.94; Ir 3.85 3.34 4.05; Ir -3.85 1.67 -4.98; Ir 3.85 1.67 -4.98; Ir -1.92 2.47 5.74; Ir 1.92 2.47 5.74; Ir -3.86 -5.20 -1.53; Ir -1.92 -0.09 6.61; Ir 1.92 -0.09 6.61; Ir 1.92 3.38 -5.77; Ir -1.92 3.38 -5.77; Ir -1.93 0.79 -6.67; Ir 1.93 0.79 -6.67; Ir -3.84 -0.92 -5.78; Ir 3.84 -0.92 -5.78; Ir 3.84 4.26 -4.10; Ir -3.84 -4.34 -4.10; Ir 3.85 5.97 -0.60; Ir 3.84 -1.82 5.74; Ir -3.84 -1.82 5.74; Ir 1.92 5.07 4.94; Ir 0.00 -3.51 -6.68; Ir -3.85 -5.26 4.05; Ir 0.00 1.62 7.50; Ir 3.85 5.92 3.14; Ir 0.00 4.20 6.62; Ir 0.00 2.51 -7.54; Ir -1.92 -1.78 -7.55; Ir 1.92 -1.78 -7.55; Ir 1.92 -2.68 7.52; Ir -1.92 -2.68 7.52; Ir 0.00 -0.97 8.30; Ir 0.00 -0.09 -8.36; Ir -3.84 -3.51 -6.68; Ir 3.85 1.62 7.52; Ir -3.85 1.62 7.52; Ir 3.85 4.21 6.62; Ir -3.84 -4.39 6.62; Ir -3.84 2.51 -7.55; Ir 3.85 2.51 -7.55; Ir -1.92 3.33 8.30; Ir 1.92 3.33 8.30; Ir -3.84 -0.97 8.30; Ir 3.84 -0.97 8.30; Ir -3.84 -0.08 -8.36; Ir 3.85 -0.08 -8.36; Ir 3.84 5.09 -6.68; Ir 1.92 0.75 9.20; Ir -1.92 0.75 9.20; Ir 1.92 4.21 -8.36; Ir -1.92 1.65 -9.25; Ir 1.92 1.65 -9.25; Ir 0.00 -2.65 -9.26; Ir -1.92 -4.39 -8.36; Ir 0.00 -3.55 9.20; Ir -3.84 -2.65 -9.26; Ir 0.00 2.47 10.07; Ir -1.92 -0.93 -10.17; Ir 1.92 -0.93 -10.17; Ir -1.92 -1.82 10.08; Ir 1.92 -1.82 10.08; Ir -3.84 -3.55 9.20; Ir 0.00 3.37 -10.17; Ir 0.00 0.83 -10.83; Ir 0.00 -0.12 10.89; Ir -3.85 2.48 10.08; Ir 3.85 2.48 10.08; Ir 3.84 5.05 9.20; Ir 3.85 3.37 -10.17; Ir -3.84 0.83 -10.83; Ir 3.85 0.83 -10.83; Ir -1.92 -3.47 -10.83; Ir -3.84 -0.12 10.89; Ir 3.85 -0.12 10.89; Ir 3.85 5.95 -9.26; Ir 1.92 4.18 10.88; Ir -1.92 -4.42 10.88; Ir 1.92 1.62 11.78; Ir -1.92 1.62 11.78; Ir -3.84 -5.23 -10.17; Ir 0.00 -2.68 11.78; Ir 1.92 5.13 -10.83; Ir 0.00 -1.74 -12.03; Ir -1.92 2.56 -12.03; Ir 1.92 2.56 -12.03; Ir -3.84 -2.68 11.78; Ir -3.84 -1.74 -12.03; Ir 3.85 -1.74 -12.03; Ir -1.92 -0.95 12.70; Ir 1.92 -0.95 12.70; Ir 0.00 3.35 12.70; Ir 0.00 0.80 -13.24; Ir 3.85 3.35 12.70; Ir 3.84 5.92 11.78; Ir -3.84 0.80 -13.24; Ir 3.85 0.80 -13.24; Ir -1.92 -3.50 -13.24; Ir -3.84 -5.25 12.70; Ir 1.92 5.10 -13.24"}, "run_times": ["relaxations with the learned potential PET-MAD, which propose the guest's sites, 3 runs (108 to 150 atoms): 60 to 271 s each on 16 vCPUs (AMD EPYC, Intel Xeon).", "r²SCAN relaxation, 3 runs (108 to 109 atoms): 135 to 436 s each on 8 vCPUs (AMD EPYC, Intel Xeon).", "r²SCAN single point, with a search for lower electronic states, in the DFT code, 10 runs (108 to 151 atoms): 302 to 3,666 s each on 16 vCPUs (AMD EPYC, AMD EPYC 9755, Intel Xeon 6975P-C, Intel Xeon Platinum 8375C).", "PBEsol stresses of the perfect crystal, for its lattice, in the DFT code (1 atoms): 5 s on 16 vCPUs (AMD EPYC).", "PBEsol single point, with a search for lower electronic states, in the DFT code, 2 runs (108 atoms): 139 to 147 s each on 8 vCPUs (AMD EPYC, Intel Xeon).", "RPBE stresses of the perfect crystal, for its lattice, in the DFT code (1 atoms): 5 s on 16 vCPUs (AMD EPYC).", "RPBE single point, with a search for lower electronic states, in the DFT code, 2 runs (108 atoms): 145 to 169 s each on 8 vCPUs (AMD EPYC, Intel Xeon).", "r²SCAN relaxation (150 atoms): 18 s on one H200.", "r²SCAN relaxation, 9 runs (150 to 151 atoms): 214 to 474 s each on 16 vCPUs (AMD EPYC, AMD EPYC 9755, Intel Xeon).", "PBEsol single point, with a search for lower electronic states, in the DFT code, 3 runs (150 atoms): 31 to 33 s each on one H100.", "PBEsol single point, with a search for lower electronic states, in the DFT code, 2 runs (150 atoms): 548 to 561 s each on 16 vCPUs (AMD EPYC).", "RPBE single point, with a search for lower electronic states, in the DFT code, 3 runs (150 atoms): 28 to 41 s each on one H100.", "RPBE single point, with a search for lower electronic states, in the DFT code, 2 runs (150 atoms): 440 to 690 s each on 16 vCPUs (AMD EPYC).", "r²SCAN relaxation, 4 runs (150 to 151 atoms): 19 to 26 s each on one H100.", "r²SCAN single point, with a search for lower electronic states, in the DFT code, 4 runs (150 atoms): 130 to 143 s each on one H100."]}